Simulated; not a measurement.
{"film": "amorphous In–Ga–Zn oxide (In:Ga:Zn = 2:1:1)", "defect": "one F in place of an O", "series": "F atoms in place of O in amorphous In–Ga–Zn oxide (In:Ga:Zn = 2:1:1), from site to site", "method": "Plane-wave PAW DFT in our DFT code, at the one k-point (¼, ¼, ¼) and at the film's own fixed lattice. r²SCAN found the structures, with the middle of a smooth cutoff at 330 eV in the searches and then at 540 eV. HSE06, DD-PBE0 and HISS are single points at those structures, at 510 eV. DD-PBE0 has 1/ε∞ = 0.267 of exact exchange, by the film's calculated ε∞, and HISS is a double range-separated hybrid. An even number of electrons was relaxed without spin, and then tested for a lower magnetic state in r²SCAN, but not in the hybrids. \"HSE06, relaxed\" is no single point, but has each structure converged again in HSE06. At each charge DFT relaxed starting structures about the site. Where a first round of those gave a form of the wanted sort, with an even number of electrons, a learned potential proposed more. The lowest form of that sort was taken, which needn't be the lowest in the cell. Where hops were searched, it then settled, step by step, into any lower minimum that it reaches with its charge kept, either over less than 0.2 eV or, if that minimum is no hop away, by a way no higher than its lowest hop. The film wasn't annealed about it. At +1 it's the ion F⁻ at the chosen O's site, or within 2.5 Å of it. At −1, r²SCAN searched for a form that traps two further electrons on metals, of which one lies within 4.2 Å of that site or of the ion. Where there is none, or the level (+1/−1) lies over the conduction edge, it's a shallow donor as far as this search shows, and any such trap is at most metastable. Its starts had the ion at or beside its site, so that form and level are for an ion that has had no time to diffuse away. Parting into a neutral vacancy and a distant ion is often lower, and is estimated apart, where both were calculated. That adds the vacancy's formation energy to that of the added ion that is its cell's lowest in r²SCAN, with no interaction or barrier. Charge 0 wasn't searched, since all three traps of one electron that we tested gave it to the band in a larger cell. A hop moves the defect by over 1.5 Å, or changes which anions are bonded to each other. It keeps its charge all the way, and in r²SCAN has a barrier back of at least 0.15 eV. Ways on which the charge leaves for a band weren't aimed at, and don't count. A move of under 2.5 Å counts only if the ion both loses a metal and gains one. Changing places with an O was hardly searched. A hop may only cross the void that it's in, and leaving that can take several times as much, so the lowest doesn't show how mobile it is. Its hops were aimed at places between the film's atoms. Most leave its own site vacant, though an O may move in. Those by way of a second vacancy, which may be far lower, weren't searched. A hop's barrier is r²SCAN's highest saddle over the start, with no zero-point energy or correction for images. Where it has several, those within 0.1 eV of that one were tested too, and some lower ones, as where its prefactor is large. Its rate adds the waiting time over any of them that lengthens the wait by a quarter or more in some method. An untested one may still be the slowest. A rate is along that one way, and counts no time in any minimum but the start. A hop's end may fall further. A single hop may be undone, so these aren't the activation energies of diffusion. Climbing-image nudged elastic bands (NEBs) ran towards the likeliest neighbouring minima. A saddle was sought at each hump, and any that converged was relaxed down both sides, until saddles, or NEBs with no hump, joined the two ends, or a few rounds had run. The lowest hops found are given, with each sort of end in turn. Rates are from harmonic transition-state theory with quantum modes and no thermal expansion, times Skodje and Truhlar's tunnelling factor for a parabolic barrier. A prefactor is one saddle's rate divided by exp(−barrier/kT), so it includes the zero-point energy, which the barrier leaves out. Every method's rate has r²SCAN's prefactor, in which any other mode within 15 cm⁻¹ of zero counts as 15. The modes are the whole cell's, at the lower cutoff. Structures and charges are r²SCAN's. A way that was still unjoined after a few rounds of NEBs was dropped, unless those put it under every joined hop, in which case more were run. In, Ga and Zn count as bonded to O, F or N within 2.65, 2.35 and 2.5 Å, and to Cl within 0.35 more. Two anions are bonded within 2.1 Å, or 2.3 with Cl. A metal's count of O leaves out an added O₂. Its bond to O is broken or made if it passes that length by 0.15 Å on both sides.", "film's_making": "The film is modelled by 8 cubic, periodic and stoichiometric cells of 171 atoms, with no surface and no hydrogen of their own. A learned potential cooled each from a melt, at 10 K/ps from 1,900 to 700 K, at no pressure. r²SCAN relaxed the cells to zero pressure, though a cube keeps a shear stress of about 1 GPa, and aged them: it put a vacancy (neutral, and +2) or a proton at each O, or a hydride beside each metal atom, relaxed, undid that and relaxed again, and kept any form that was over 0.04 eV lower with no O–O or metal–metal bond. A wider search can still find lower ones. A sputtered or ALD film isn't made so, and its structure may differ.", "known_errors": "At 14 sites of seven such defects in two compositions, r²SCAN's search was repeated with about twice the starts and paths. Two, of F and Cl in an O's place, found lower starts and hadn't ended. Of the others' 14 lowest barriers, eight stayed within 0.05 eV, and six fell, by 3 to 23%, so a lower hop is often missed. Converged again in cells four times as large, in r²SCAN at the lower cutoff, 13 barriers moved by 0.06 eV (root mean square; 4% of their mean), and one of them by about 20%. Another, which moves 26 atoms, didn't converge there. At the same structures, 94 r²SCAN barriers, none of them O₂'s, differed in VASP by 0.05 eV (root mean square; 4% of their mean), and the oxide ion's by 9%. Against the RPA at the same structures, 131 barriers of F, Cl, N₂ and the oxide ion differed by 8% in r²SCAN, 4% in HSE06, 5% in DD-PBE0 and 14% in HISS (root mean squares, over their mean of 1.3 eV). These defects' prefactors weren't tested, and nor was the harmonic approximation.", "lab_check": "We know of no measured barrier or rate that is surely this defect's, so these values are unchecked.", "cell": {"atoms": "In36 Ga18 Zn18 O99", "side_Å": 13.19, "film's_density_g/cm³": 6.1}, "site": "cell 5, site 77 (In2Zn2), an O that was chosen at random, apart from its cell's others", "charges": [{"charge": "+1", "start": {"it_is": "a fluoride ion", "its_anions": [{"atom": "F", "its_metals_(and_how_many_O_each_has)": "Zn at 2.15 Å (4 O), In at 2.27 Å (5 O), In at 2.30 Å (5 O), Zn at 2.35 Å (3 O)", "Bader_charge_e": -0.81}]}, "search": "18 relaxations at neighbouring places, 12 NEBs and 13 saddles, some of which may be the same", "hops": [{"hop": "F moves to another place", "its_move_Å": 3.13, "its_metals": {"kept": "In", "lost": "InZn2", "gained": "Zn2"}, "from_its_site_at_the_start_and_the_end_Å": [0.0, 3.1], "an_O_ends_within_1_Å_of_where_it_was": false, "saddles_on_the_way": 3, "film's_change": {"furthest_move": "F by 3.13 Å", "move_over_0.5_Å": "1 F, 11 O, 2 Zn and 2 In", "bonds_broken": "2 In–O, 1 Ga–O and 3 Zn–O", "bonds_made": "5 In–O, 1 Ga–O and 4 Zn–O"}, "saddle": {"its_unstable_mode_moves_most": "F", "its_anions": [{"atom": "F", "its_metals_(and_how_many_O_each_has)": "In at 2.07 Å (4 O), Zn at 2.17 Å (4 O)", "Bader_charge_e": -0.78}], "atoms_within_3.5_Å_of_the_moving_F_xyz": "F 0.00 0.00 0.00; In -1.71 1.07 -0.49; Zn -0.80 -1.96 -0.45; O -1.49 -0.54 -1.97; O 2.46 -0.41 0.59; O -2.31 0.86 1.40; O 0.74 -2.92 0.41; Zn 2.37 1.06 1.74; In 0.55 0.28 -3.08; O 0.50 0.29 3.16; O 2.09 -0.90 -2.42; Ga 2.40 -2.16 0.92; Zn -1.40 0.57 3.05; O -1.22 2.82 -1.51", "imaginary_wavenumber_cm⁻¹": 98}, "end": {"it_is": "a fluoride ion", "its_anions": [{"atom": "F", "its_metals_(and_how_many_O_each_has)": "Zn at 1.96 Å (4 O), In at 2.13 Å (4 O), Zn at 2.46 Å (4 O)", "Bader_charge_e": -0.77}]}, "end_over_the_start_eV": {"r²SCAN": 1.91, "HSE06": 2.08, "DD-PBE0": 2.11, "HISS": 2.4, "HSE06, relaxed": 2.06}, "barrier_eV": {"r²SCAN": 2.08, "HSE06": 2.24, "DD-PBE0": 2.28, "HISS": 2.56, "HSE06, relaxed": 2.22}, "barrier's_range_across_methods": {"eV": 0.48, "percent_of_their_mean": 21}, "zero-point_change_eV": -0.09, "rates": {"100 °C": {"prefactor_THz": 5200.0, "log10_of_the_rate_per_second": {"r²SCAN": -12.4, "HSE06": -14.5, "DD-PBE0": -15.0, "HISS": -18.9, "HSE06, relaxed": -14.3}, "range_in_decades": 6.5}, "250 °C": {"prefactor_THz": 4100.0, "log10_of_the_rate_per_second": {"r²SCAN": -4.4, "HSE06": -6.0, "DD-PBE0": -6.3, "HISS": -9.1, "HSE06, relaxed": -5.8}, "range_in_decades": 4.6}, "400 °C": {"prefactor_THz": 3700.0, "log10_of_the_rate_per_second": {"r²SCAN": 0.0, "HSE06": -1.2, "DD-PBE0": -1.5, "HISS": -3.6, "HSE06, relaxed": -1.1}, "range_in_decades": 3.6}}, "notes": ["Its prefactor is unusually large, as the modes are much softer at the saddle. The harmonic rate may be too high, or another of its saddles may limit it.", "Much of the cell rearranges on the way, so its barrier and prefactor may depend strongly on the cell's size."]}], "barriers_of_the_other_hops_that_were_found,_in_r²SCAN_at_the_lower_cutoff_eV": [2.71, 2.81, 2.92]}], "note_on_the_runs": "A run of rough relaxations has up to four, with the time of all and the steps of the longest.", "run_times": ["rough r²SCAN relaxations of a search, in our DFT code, 5 runs (171 atoms): 316 to 735 s each on 4 vCPUs (AMD EPYC).", "rough r²SCAN bands, with their saddles and descents, in our DFT code, 12 runs (171 atoms): 258 to 6,674 s each on 4 vCPUs (AMD EPYC, Intel Xeon).", "r²SCAN saddle search and single point, in our DFT code (171 atoms): 532 s on 8 vCPUs (Intel Xeon).", "single points in HSE06, DD-PBE0, HISS, with the search for lower states, in our DFT code (171 atoms): 2,310 s on 16 vCPUs (Intel Xeon).", "HSE06 saddle search and single point, in our DFT code (171 atoms): 36 s on one H100.", "r²SCAN relaxation and single point, in our DFT code (171 atoms): 377 s on 8 vCPUs (Intel Xeon).", "single points in HSE06, DD-PBE0, HISS, with the search for lower states, in our DFT code (171 atoms): 49 s on one H100.", "HSE06 relaxation and single point, in our DFT code (171 atoms): 1,569 s on 16 vCPUs (Intel Xeon).", "the whole cell's rough r²SCAN force constants, by finite differences, in our DFT code, 2 runs (171 atoms): 225 to 242 s each on one H100."]}